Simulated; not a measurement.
{"formula": "CsMgAsO4", "space_group": "R-3", "property": "orbital make-up of the electronic states", "method": {"name": "r²SCAN, with Löwdin's projections of the states", "program": "our DFT code", "known_error": "In our tests on 61 crystals, our DFT code and VASP agreed within 0.05 eV on a centre and 1 point on a share nine times in ten, but another choice of orbitals often changes a share by 10 to 60% of itself, and typically moves a centre by 0.1 eV, or by 0.3 for an early metal's d and 0.7 for a metal's p."}, "notes": ["Our DFT code projects the states on free atoms' orbitals, made orthogonal by Löwdin's method, and our own script averages over energy, so counts and shares are approximate.", "A shell's centre is the mean energy of the middle 80% of its filled states, over all its element's atoms, and its marks are the means around their 10% and 90% points. Its count includes its share of the bonds, so a formally empty shell has one too.", "What a shell has below the lowest energy that is counted, as in the 2s bands of N, O and F, is left out, so its count can be short.", "Energies are from the valence-band top, and states are counted down to −12 eV, or −17 for Cs 5p and As 4s. A shell may have gaps between its marks, so its centre is a mean and needn't be a level. Weight in a distant band can pull a mark far out, and the centre too.", "The shares of the highest filled and the lowest empty state are means over any states that are degenerate with them. Those within 0.3 eV can differ, since a flatter band nearby can outweigh that state.", "The empty d shell of Cs isn't projected on, so the other atoms' shares take in part of that weight.", "These states are calculated without spin–orbit coupling, which would split Cs 5p.", "The remaining notes are on the crystal's structure and ground state.", "The gap in r²SCAN is typically 20 to 30% too narrow, by our tests."], "caution": "Some of these results are doubtful; see the notes after them.", "structure": {"cell": {"a": 5.099, "c": 31.198}, "sites": [["Cs", "6c", 0, 0, 0.2105], ["Mg", "6c", 0, 0, 0.3351], ["As", "6c", 0, 0, 0.0548], ["O", "6c", 0, 0, 0.1084], ["O", "18f", 0.0057, 0.3206, 0.9627]], "relaxed_in": "r²SCAN", "starting_structure": "a guess, made by putting other elements into another crystal's structure, and relaxing or resizing it with learned potentials"}, "values": {"filled_shells": {"Cs 5p": {"electrons_per_atom": 5.9, "centre_eV": -6.18, "lower_mark_eV": -6.6, "upper_mark_eV": -5.2}, "As 4s": {"electrons_per_atom": 0.5, "centre_eV": -7.87, "lower_mark_eV": -8.1, "upper_mark_eV": -7.3}, "As 4p": {"electrons_per_atom": 1.2, "centre_eV": -4.14, "lower_mark_eV": -5.4, "upper_mark_eV": -2.4}, "O 2p": {"electrons_per_atom": 5.2, "centre_eV": -1.8, "lower_mark_eV": -5.2, "upper_mark_eV": -0.2}}, "shares_within_0.3_eV_of_the_valence_band_top_percent": {"O 2p": 97, "the rest": 3}, "shares_within_0.3_eV_of_the_conduction_band_bottom_percent": {"O 2p": 13, "As 4s": 10, "the rest": 76}, "shares_of_the_highest_filled_state_percent": {"O 2p": 96, "the rest": 3}, "shares_of_the_lowest_empty_state_percent": {"O 2p": 11, "As 4s": 10, "the rest": 79}}, "ground_state": {"method": "r²SCAN", "program": "our DFT code", "energy_above_hull_meV_per_atom": 0, "magnetic_order": "none"}, "notes_on_the_results": {"notes": ["The highest energy at which Cs 5p holds most of the states is −5.81 eV, and the next band begins 0.70 eV above that.", "The rest of the states lies in shells that aren't named, such as most elements' outer s, or in no orbital, as between the atoms. At the conduction-band bottom it is so large that the named shells are a poor description. Most metals' empty p shells aren't projected on, so their neighbours' counts and shares take in part of that weight."]}, "run_times": {"this_property": ["Our DFT code, r²SCAN single point with density of states (14 atoms, 6×6×6 k-mesh, 13×13×13 k-mesh for the density of states): 57 s on 16 vCPUs (Intel Xeon)."]}}